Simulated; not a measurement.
{"property": "ideal tensile strength", "host": "W", "host_structure": "bcc", "load": "tension along [1 0 0]", "guest": "Mn on 1 of 16 W sites", "cell": "W15Mn", "series": ["The ideal strength of bcc W in tension along [1 0 0], with a guest on 1 of 16 W sites", "The ideal strength of bcc W in tension along [1 0 0], by its share of Mn on W sites"], "definition": "The crystal is stretched along [1 0 0], which is z, with its atoms and the other five stresses relaxed. The x axis is along [0 1 0]. The guests form an ordered, neutral superlattice, whether or not so much would dissolve. Its planes of guests can set the peak, so a random solution's strength may be quite different. The ideal strength is the first peak of the true stress against the engineering strain, along a path that keeps the cell's periodicity and the symmetry that the load leaves. It is an upper bound for a crystal with no defects, and real ones usually fail far below it.", "method": "r²SCAN, PBEsol and RPBE each relaxed the crystal and followed its own path, in VASP 6.6.1 (a patched build), in a cell of 16 atoms with 432 k-points and Methfessel–Paxton smearing of 0.2 eV. All values are from plane waves to 600 eV and the PAW datasets W_sv_GW and Mn_sv_GW. Stresses were corrected for the basis's Pulay stress. An optimiser of ours relaxed whatever the load's symmetry leaves free, until what was left should change the stress by about 1% or 0.02 GPa, though a point, even the peak, can be some 6% high where the crystal is about to give way. The highest point was then nudged, within that symmetry, and relaxed again more tightly. A fall of under 2% or 0.12 GPa isn't counted as a peak. The peak is the highest calculated point, so its strain can be off by half a step, and its stress can be about 2% low. The runs had collinear spin, from a moment on the guest. With no load, the cell was also relaxed from a shake, which found nothing over 0.015 eV lower. The pure host's path, on its own usual k-mesh, was tested near its highest stress, and further back if it was unstable there. The test took the phonons by finite displacements (Phonopy), at the 32 wavevectors of a supercell of 32 atoms with 216 k-points, and long waves in every direction from the elastic constants under that stress. It misses instabilities at other wavevectors, and any that has healed by that strain. Wavevectors are in the conventional cell's reciprocal vectors. There is no spin–orbit coupling, zero-point motion or temperature.", "known_errors": "Values of this sort haven't been checked against measurements. In a sample of cases, a finer k-mesh with less smearing moved most peaks by under 1%, but several metals' by up to 7%. Where a curve pauses, the mesh can also decide whether that pause counts as the first peak, and so change the value severalfold. Single points in a second code, our DFT code, on the same structures gave most peak stresses within 2%, and all over 1 GPa within 6%. A metal's first slope is less certain than its peak. In tests of a metal with a guest, the finer mesh moved changes from the pure host of under 20% by up to 2 percentage points, so a smaller change means little.", "doubts": ["Some of these results are doubtful; see the notes after them."], "peak_stress_GPa": {"r2SCAN": 29.4, "PBEsol": 26.7, "RPBE": 24.8}, "strain_at_the_peak_percent": {"r2SCAN": 15.0, "PBEsol": 12.5, "RPBE": 15.0}, "how_the_path_ends": {"r2SCAN, PBEsol and RPBE": "The stress passes through a smooth peak."}, "earlier_instability": "Whether a distortion that the path forbids sets in earlier wasn't tested. In r²SCAN, in the pure host, no tested phonon or long wave is clearly unstable at a strain of 12.5%, where the stress is 96% of its highest.", "pure_host_peak_stress_on_the_same_k_points_GPa": {"r2SCAN": 32.3, "PBEsol": 29.8, "RPBE": 27.4}, "change_from_the_pure_host_percent": {"PBEsol": -10.6}, "agreement_on_the_change": "The methods agree on the sign. They span 1.6 percentage points, or 16% of their mean size.", "unstrained_crystal": {"space_group": "Pm-3m (221)", "conventional_cell_to_which_the_indices_refer_as_a_mean_over_the_supercell": {"r2SCAN": {"a_ang": 3.157}, "PBEsol": {"a_ang": 3.137}, "RPBE": {"a_ang": 3.182}}, "volume_that_the_guest_adds_good_to_about_1_r2SCAN_ang3": -2.5, "guest_moment_r2SCAN_muB": 3.01, "structure_r2SCAN": {"cell_ang": [[0.0, 6.313, 0.0], [6.313, 0.0, 0.0], [0.0, 0.0, -6.313]], "atoms_ang": ["W 1.577 4.737 -4.737", "W 4.737 1.577 -4.737", "W 0.000 0.000 -3.157", "W 1.577 1.577 -1.577", "W 3.157 0.000 0.000", "W 0.000 3.157 0.000", "W 1.577 1.577 -4.737", "W 3.157 3.157 -3.157", "W 4.737 1.577 -1.577", "W 1.577 4.737 -1.577", "W 3.157 3.157 0.000", "W 4.737 4.737 -4.737", "W 0.000 3.157 -3.157", "W 3.157 0.000 -3.157", "W 4.737 4.737 -1.577", "Mn 0.000 0.000 0.000"]}}, "path_r2SCAN": {"columns": ["strain_percent", "stress_GPa", "energy_meV_per_atom", "volume_change_percent", "strain_along_x_percent", "strain_along_y_percent", "the_W–W_bond_that_stretches_most_ang", "moment_muB_per_cell"], "rows": ["0.0 | -0.02 | 0.0 | 0.0 | 0.0 | 0.0 | 3.153 | 2.77", "1.0 | 3.9 | 1.9 | 0.4 | -0.3 | -0.3 | 3.186 | 2.78", "2.5 | 9.27 | 11.6 | 1.1 | -0.7 | -0.7 | 3.236 | 2.82", "5.0 | 16.8 | 43.3 | 2.1 | -1.4 | -1.4 | 3.32 | 2.8", "7.5 | 22.5 | 90.1 | 3.1 | -2.1 | -2.1 | 3.405 | 2.74", "10.0 | 26.2 | 147.3 | 3.9 | -2.8 | -2.8 | 3.494 | 2.73", "12.5 | 28.4 | 210.3 | 4.5 | -3.6 | -3.6 | 3.584 | 2.75", "15.0 | 29.4 | 275.9 | 4.9 | -4.5 | -4.5 | 3.654 | 2.81", "17.5 | 28.8 | 340.7 | 5.1 | -5.4 | -5.4 | 3.716 | 2.88", "20.0 | 25.8 | 400.3 | 4.9 | -6.5 | -6.5 | 3.76 | 3.06"]}, "path_PBEsol_strain_percent_and_stress_GPa": "0.0 0.02; 1.0 3.79; 2.5 9.05; 5.0 16.7; 7.5 22.5; 10.0 25.7; 12.5 26.7; 15.0 26.5; 17.5 25.2", "path_RPBE_strain_percent_and_stress_GPa": "0.0 0.0; 1.0 3.53; 2.5 8.32; 5.0 15.0; 7.5 20.0; 10.0 23.1; 12.5 24.5; 15.0 24.8; 16.2 24.6; 17.5 23.7", "at_the_highest_stress_r2SCAN": {"space_group": "P4/mmm (123)", "stresses_xx_yy_zz_yz_xz_xy_GPa_tension_positive": [-0.01, -0.01, 29.4, 0.0, 0.0, 0.0], "bonds_in_the_cell_with_their_lengths_unstrained_and_here_ang": ["4 W–W: 3.15 to 3.65", "2 W–Mn: 3.16 to 3.63", "6 W–W: 3.16 to 3.63", "4 W–W: 3.16 to 3.61", "24 W–W: 2.73 to 2.81", "8 W–Mn: 2.73 to 2.80", "24 W–W: 2.73 to 2.79", "2 more sets", "12 W–W: 3.16 to 3.02", "4 W–Mn: 3.16 to 3.02", "8 W–W: 3.15 to 3.00"], "structure": {"cell_ang": [[0.0, 6.03, 0.0], [6.03, 0.0, 0.0], [0.0, 0.0, -7.26]], "atoms_ang": ["W 1.501 4.529 -5.433", "W 4.529 1.501 -5.433", "W 0.000 0.000 -3.630", "W 1.501 1.501 -1.827", "W 3.015 0.000 0.000", "W 0.000 3.015 0.000", "W 1.501 1.501 -5.433", "W 3.015 3.015 -3.630", "W 4.529 1.501 -1.827", "W 1.501 4.529 -1.827", "W 3.015 3.015 0.000", "W 4.529 4.529 -5.433", "W 0.000 3.015 -3.630", "W 3.015 0.000 -3.630", "W 4.529 4.529 -1.827", "Mn 0.000 0.000 0.000"]}}, "notes_on_the_results": {"doubts": ["In PBEsol the cell's moment is 1.6 μB with no load and 2.1 at the highest stress, where r²SCAN starts with 2.8, so it may follow another magnetic state."]}, "run_times": ["r²SCAN relaxation of the crystal, in VASP, 2 runs (1 atoms): 32 to 237 s each on 16 vCPUs (AMD EPYC).", "r²SCAN relaxations of the crystal with its guest, in VASP (16 atoms): 3,582 s on 32 vCPUs (AMD EPYC).", "r²SCAN relaxations along the path, in VASP, 8 runs (16 atoms): 1,420 to 2,982 s each on 32 vCPUs (AMD EPYC, Intel Xeon).", "r²SCAN relaxations along the path, in VASP, 2 runs (1 atoms): 268 to 558 s each on 16 vCPUs (AMD EPYC, Intel Xeon).", "r²SCAN phonons and stiffness of the unstrained crystal, in VASP (32 atoms): 3,227 s on 32 vCPUs (AMD EPYC).", "r²SCAN phonons and stiffness of the strained crystal, in VASP (32 atoms): 3,021 s on 32 vCPUs (AMD EPYC).", "PBEsol relaxation of the crystal, in VASP (16 atoms): 1,485 s on 32 vCPUs (AMD EPYC).", "PBEsol relaxations along the path, in VASP, 10 runs (16 atoms): 1,312 to 3,017 s each on 32 vCPUs (AMD EPYC, Intel Xeon).", "PBEsol relaxation of the crystal, in VASP (1 atoms): 34 s on 16 vCPUs (Intel Xeon).", "PBEsol relaxations along the path, in VASP (1 atoms): 265 s on 16 vCPUs (AMD EPYC).", "RPBE relaxation of the crystal, in VASP (16 atoms): 1,248 s on 32 vCPUs (Intel Xeon).", "RPBE relaxations along the path, in VASP, 6 runs (16 atoms): 1,245 to 1,939 s each on 32 vCPUs (AMD EPYC).", "RPBE relaxation of the crystal, in VASP (1 atoms): 74 s on 16 vCPUs (AMD EPYC).", "RPBE relaxations along the path, in VASP (1 atoms): 141 s on 16 vCPUs (Intel Xeon)."]}